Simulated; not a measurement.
{"formula": "CaV2Al20", "space_group": "Fd-3m", "property": "orbital make-up of the electronic states", "method": {"name": "r²SCAN, with Löwdin's projections of the states", "program": "our DFT code", "known_error": "In our tests on 61 crystals, our DFT code and VASP agreed within 0.05 eV on a centre and 1 point on a share nine times in ten, but another choice of orbitals often changes a share by 10 to 60% of itself, and typically moves a centre by 0.1 eV, or by 0.3 for an early metal's d and 0.7 for a metal's p."}, "notes": ["Our DFT code projects the states on free atoms' orbitals, made orthogonal by Löwdin's method, and our own script averages over energy, so counts and shares are approximate.", "A shell's centre is the mean energy of the middle 80% of its filled states, over all its element's atoms, and its marks are the means around their 10% and 90% points. Its count includes its share of the bonds, so a formally empty shell has one too.", "Energies are from the Fermi level, and states are counted down to −17 eV. A shell may have gaps between its marks, so its centre is a mean and needn't be a level. Weight in a distant band can pull a mark far out, and the centre too.", "Densities of states are of both spins, and are converged to about 5%, except beside narrow peaks and in dips. Those at the Fermi level are averaged over about 0.1 eV, so beside a steep edge they take in its tail.", "The rest of the states lies in shells that aren't named, such as most elements' outer s, or in no orbital, as between the atoms. Most metals' empty p shells aren't projected on, so their neighbours' counts and shares take in part of that weight.", "The empty d shell of Ca is projected on for the shares, and not for the counts.", "The d shell of Ca is wide enough to take in part of the neighbours' states, so its weight at the Fermi level can be too high."], "values": {"filled_shells": {"V 3d": {"electrons_per_atom": 4.3, "centre_eV": -2.12, "lower_mark_eV": -4.5, "upper_mark_eV": -0.6}, "Al 3p": {"electrons_per_atom": 2.1, "centre_eV": -4.27, "lower_mark_eV": -8.6, "upper_mark_eV": -1.1}}, "states_at_the_fermi_level_per_eV_per_atom": 0.3, "mean_states_per_eV_per_atom_in_ranges_from_the_fermi_level": {"−1.5 to 0 eV": 0.31, "−0.3 to 0 eV": 0.31, "0 to 0.3 eV": 0.37, "0 to 1.5 eV": 0.48}, "shares_at_the_fermi_level_percent": {"Al 3p": 46, "V 3d": 20, "Ca 3d": 3, "the rest": 31}, "states_at_the_fermi_level_per_eV_per_atom_of_its_element": {"Ca 3d": 0.2, "V 3d": 0.69, "Al 3p": 0.16}}, "structure": {"origin_choice": 2, "cell": {"a": 14.428}, "sites": [["Ca", "8a", 0.125, 0.125, 0.125], ["V", "16d", 0.5, 0.5, 0.5], ["Al", "16c", 0, 0, 0], ["Al", "48f", 0.4862, 0.125, 0.125], ["Al", "96g", 0.059, 0.059, 0.3254]], "relaxed_in": "r²SCAN", "starting_structure": "a guess, made by putting other elements into another crystal's structure, and relaxing or resizing it with learned potentials"}, "ground_state": {"method": "r²SCAN", "program": "our DFT code", "energy_above_hull_meV_per_atom": 0, "magnetic_order": "none"}, "notes_on_the_results": {"notes": ["Within 1.5 eV of the Fermi level the density of states, per eV and atom and averaged over about 0.1 eV, is highest (0.60) at +0.65 eV. Within 1.5 eV of the Fermi level it is lowest (0.22) at −0.60 eV."]}, "run_times": {"this_property": ["Our DFT code, r²SCAN single point with density of states, 2 runs (46 atoms, 5×5×5 k-mesh, 8×8×8 k-mesh for the density of states): 33 to 37 s each on 16 vCPUs (AMD EPYC).", "Of these, the runs added for the analysis of the shells (methods run: r²SCAN) used 8.8 vCPU-minutes.", "Of these, the runs added for the analysis of the Fermi level (methods run: r²SCAN) used 9.9 vCPU-minutes.", "A calculation may also rest on runs that weren't added for it."]}}